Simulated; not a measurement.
{"material": "P4/nmm PrOBr(001) on Fm-3m CrN(100)", "family": "junctions of semiconductors and insulators", "design": {"substrate": "CrN", "film": "PrOBr", "fit": 1}, "method": "One abrupt interface between two stoichiometric slabs in vacuum, at 0 K, with the film strained to the substrate. Indices are on the axes of each space group's standard setting. Each crystal was relaxed beforehand in r²SCAN+rVV10 in VASP. The learned potential PET-MAD ranked its faces and endings, and with D3 chose the arrangement, and but for magnetic metals and some other magnets set the film's thinning and inner displacements and each slab's far face, which DFT holds as they are. r²SCAN+rVV10 in our DFT code (PAW, 480 eV, dipole correction) relaxed up to 6 Å on each side of the interface, and the same atoms of each slab alone, for up to three pairs of endings. The values are those of the pair with the highest work of separation less the cost of its two cuts, which is the potential's less what the bare slabs gain in DFT. Band edges are those of the unstrained bulk crystals in HSE06, plus any spin–orbit shift from r²SCAN in VASP, lined up by the atoms' potentials in each slab's middle, and followed to the interface along any field there.", "check_against_measurements": {"summary": "The valence offsets were compared with published measurements on 103 pairs, whatever face was measured, and the conduction offsets on 40, many of them derived from measured gaps. They were 0.91 and 0.93 eV off (root mean square). Half of the valence offsets were within 0.38 eV, but 19 missed by over 1 eV, and the worst by 3.9 eV. Sorted afterwards, those with a face that is said to be made neutral by a partly filled plane, or with a warning of a field, did no better than predicting no change, and those with a gap of over 6 eV were about 1.2 eV off. The work and the dipole are unchecked. About a fifth of the library was added after this comparison: most of its magnets, ordered alloys and semimetals, every crystal of over 24 atoms, and those with Pr, Nd or a noble gas.", "properties": {"valence offset": {"bar": "missed, with a mean error in a change of 0.92 eV, against a bar of 0.35 and 1.76 for predicting no change", "least_change_taken_as_resolved": "0.95 eV"}, "conduction offset": {"bar": "missed, with a mean error in a change of 0.70 eV, against a bar of 0.35 and 1.42 for predicting no change", "least_change_taken_as_resolved": "0.95 eV"}}}, "known_limit": "Our DFT code often warns that a k-mesh, which is shifted off Γ, lacks the crystal's symmetry. For 107 bulk crystals with that warning, the HSE06 gaps were within 0.1 eV of VASP's. Its effect on the slabs is untested.", "warnings": ["Real CrN has another antiferromagnetic order than this one.", "HSE06 can miss a magnet's gap by over 1 eV. It makes those of iron(III)'s and chromium(III)'s oxides too wide, and those of manganese(II)'s compounds too narrow.", "The 4f electrons of Pr are held in the core, as for a trivalent atom, by pslibrary's PAW files with an added f projector that was set by agreement with VASP.", "In real PrOBr, 4f levels can lie inside this gap, which may then be narrower by over 1 eV, with a higher valence edge, and neither code has them.", "Nothing tests how far the two crystals would react in time, or whether this interface could be grown. Other faces, endings or oxygen contents can give very different values."], "substrate": {"formula": "CrN", "space_group": "Fm-3m", "lattice_lengths_A": [4.15, 4.15, 4.15], "face": "(100)", "cells_in_the_ending": 1, "outer_planes_before_relaxing": "Cr₂N₂, Cr₂N₂ at 2.1 Å", "on_the_relaxed_bare_face": "each element's outermost atom lies at a depth of 0.0 Å for N and 0.1 Å for Cr", "space_group_note": "The group is that without the spins. The cell was relaxed in a magnetic order of lower symmetry.", "hse06_gap_eV": 1.62, "r2scan_rvv10_gap_without_spin_orbit_coupling_eV": 0.29, "spin_orbit_coupling_included": false, "bare_ionisation_energy_eV": 4.92, "bare_electron_affinity_eV": 3.3}, "film": {"formula": "PrOBr", "space_group": "P4/nmm", "lattice_lengths_A": [4.102, 4.102, 7.367], "face": "(001)", "cells_in_the_ending": 1, "outer_planes_before_relaxing": "Br, Pr at 1.5 Å, O₂ at 2.7 Å", "on_the_relaxed_bare_face": "each element's outermost atom lies at a depth of 0.0 Å for Br, 1.6 Å for Pr and 2.8 Å for O", "note": "The lattice lengths are the unstrained crystal's, and the bare levels the strained film's.", "hse06_gap_eV": 5.38, "r2scan_rvv10_gap_without_spin_orbit_coupling_eV": 4.8, "spin_orbit_coupling_included": true, "bare_ionisation_energy_eV": 7.74, "bare_electron_affinity_eV": 2.36}, "fit": "2 cells of PrOBr(001) on 2 of CrN(100), with [1-10] along [01-1], in 34.4 Å² and 124 atoms; the film is strained by +2.9% and −0.6% in the plane and −1.5% along its normal", "values": {"valence_offset_eV": -3.31, "conduction_offset_eV": 0.45, "work_of_separation_J_per_m2": 0.47, "shortest_distance_across_A": 2.9, "interface_dipole_eV": -0.49, "alignment": "straddling (type I), with the lower conduction edge in CrN and the higher valence edge in CrN"}, "standard_errors": {}, "definitions": {"valence_offset_eV": "The film's valence edge less the substrate's.", "conduction_offset_eV": "The film's conduction edge less the substrate's.", "work_of_separation_J_per_m2": "The energy to part the interface into two relaxed slabs, with the film still strained.", "shortest_distance_across_A": "The shortest distance between an atom of the substrate and one of the film.", "interface_dipole_eV": "How far joining raises the film's levels against the substrate's, from where a common vacuum level puts them."}, "search": ["the learned potential PET-MAD, with D3's dispersion, relaxed 32 placings, and has a work of separation of 0.56 J/m² for this one", "CrN ends, before relaxing and in one cell of its face, in Cr₂N₂, Cr₂N₂ at 2.1 Å", "PrOBr ends, before relaxing and in one cell of its face, in Br, Pr at 1.5 Å, O₂ at 2.7 Å", "the potential has no spin, and was given Al in place of Cr and La in place of Pr", "in the search, magnetic CrN kept its bulk's structure throughout"], "other_endings": [], "bonding": "shortest distance across 2.90 Å (Br–Cr, the film's atom first); contacts within 1.17 times their covalent radii and 0.7 Å of both atoms' shortest: Br–Cr 5.8 per nm² at 2.90 Å", "magnetism": ["bulk CrN is antiferromagnetic, with 2.8 µB on Cr, which came lowest from 3 collinear starts in VASP's r²SCAN before it was relaxed, by 23 meV for each magnetic atom; longer and non-collinear orders weren't tried, and the real crystal's may differ", "in our DFT code's spheres, which differ from VASP's, its magnetic atoms nearest the interface have 2.3 to 2.4 µB on Cr, against 2.3 µB on Cr at the bare face; inside the slab they have 2.4 µB on Cr", "CrN's cells are counted as magnetic ones, and its slab's moments needn't cancel", "with spins started as in the bulk, the joined cell has 0.0 µB, and its parts 0.0"], "moments_of_the_structures_atoms_bohr_magnetons": [2.42, -0.0, -2.42, 0.0, 2.35, 0.04, -2.35, -0.04, 2.37, -0.0, -2.37, 0.0, 2.36, -0.0, -2.36, 0.0, 2.37, 0.0, -2.37, -0.0, 2.36, 0.0, -2.36, 0.0, 2.37, 0.0, -2.37, -0.0, 2.35, 0.0, -2.35, -0.0, 2.35, -0.0, -2.36, 0.0, 2.31, -0.03, -2.31, 0.04, 2.27, -0.01, -2.35, 0.01, 2.42, -0.0, -2.42, 0.0, 2.35, 0.04, -2.35, -0.04, 2.37, -0.0, -2.37, 0.0, 2.36, -0.0, -2.36, 0.0, 2.37, 0.0, -2.37, -0.0, 2.36, -0.0, -2.36, -0.0, 2.37, 0.0, -2.37, -0.0, 2.35, 0.0, -2.35, -0.0, 2.36, -0.0, -2.35, 0.0, 2.31, -0.04, -2.31, 0.03, 2.35, -0.01, -2.27, 0.01, 0.0, 0.0, 0.0, 0.0, 0.0, -0.0, 0.0, 0.0, 0.0, 0.0, 0.0, 0.0, -0.0, 0.0, -0.0, -0.0, 0.0, -0.01, -0.0, -0.0, -0.0, -0.0, -0.0, -0.0, 0.0, -0.0, 0.0, -0.0, -0.0, -0.0, 0.0, -0.0, 0.0, 0.0, -0.0, 0.01], "structure": {"cell_A": [[0.0, 5.765, 0.0], [-5.971, 0.0, 0.0], [0.0, 0.0, 57.6]], "symbols": "Cr N Cr N Cr N Cr N Cr N Cr N Cr N Cr N Cr N Cr N Cr N Cr N Cr N Cr N Cr N Cr N Cr N Cr N Cr N Cr N Cr N Cr N Cr N Cr N Cr N Cr N Cr N Cr N Cr N Cr N Cr N Cr N Cr N Cr N Cr N Cr N Cr N Cr N Cr N Cr N Cr N Cr N Cr N Cr N Br Pr O O Pr Br Br Pr O O Pr Br Br Pr O O Pr Br Br Pr O O Pr Br Br Pr O O Pr Br Br Pr O O Pr Br", "substrate_atoms": 88, "positions_from_the_learned_potential_A": [[-0.0, 1.84, 6.91], [-1.49, 3.28, 6.91], [-0.0, 4.72, 6.91], [-1.49, 0.4, 6.91], [-1.49, 3.38, 8.98], [-0.0, 4.83, 8.98], [-1.49, 0.5, 8.98], [-0.0, 1.94, 8.98], [-0.0, 4.93, 11.05], [-1.49, 0.61, 11.05], [-0.0, 2.05, 11.05], [-1.49, 3.49, 11.05], [-1.49, 0.71, 13.12], [-0.0, 2.15, 13.12], [-1.49, 3.59, 13.12], [-0.0, 5.03, 13.12], [-0.0, 2.26, 15.2], [-1.49, 3.7, 15.2], [-0.0, 5.14, 15.2], [-1.49, 0.82, 15.2], [-1.49, 3.8, 17.27], [-0.0, 5.24, 17.27], [-1.49, 0.92, 17.27], [-0.0, 2.36, 17.27], [-0.0, 5.35, 19.34], [-1.49, 1.02, 19.34], [-0.0, 2.47, 19.34], [-1.49, 3.91, 19.34], [-1.49, 1.13, 21.41], [-0.0, 2.57, 21.41], [-1.49, 4.01, 21.41], [-0.0, 5.45, 21.41], [-0.0, 2.67, 23.49], [-1.49, 4.12, 23.49], [-0.0, 5.56, 23.49], [-1.49, 1.23, 23.49], [-1.49, 4.22, 25.56], [0.0, 5.66, 25.56], [-1.49, 1.34, 25.56], [-0.0, 2.78, 25.56], [-2.99, -0.0, 27.63], [-1.49, 1.44, 27.63], [-2.99, 2.88, 27.63], [-1.49, 4.32, 27.63], [-2.99, 1.84, 6.91], [-4.48, 3.28, 6.91], [-2.99, 4.72, 6.91], [-4.48, 0.4, 6.91], [-4.48, 3.38, 8.98], [-2.99, 4.83, 8.98], [-4.48, 0.5, 8.98], [-2.99, 1.94, 8.98], [-2.99, 4.93, 11.05], [-4.48, 0.61, 11.05], [-2.99, 2.05, 11.05], [-4.48, 3.49, 11.05], [-4.48, 0.71, 13.12], [-2.99, 2.15, 13.12], [-4.48, 3.59, 13.12], [-2.99, 5.03, 13.12], [-2.99, 2.26, 15.2], [-4.48, 3.7, 15.2], [-2.99, 5.14, 15.2], [-4.48, 0.82, 15.2], [-4.48, 3.8, 17.27], [-2.99, 5.24, 17.27], [-4.48, 0.92, 17.27], [-2.99, 2.36, 17.27], [-2.99, 5.35, 19.34], [-4.48, 1.02, 19.34], [-2.99, 2.47, 19.34], [-4.48, 3.91, 19.34], [-4.48, 1.13, 21.41], [-2.99, 2.57, 21.41], [-4.48, 4.01, 21.41], [-2.99, 5.45, 21.41], [-2.99, 2.67, 23.49], [-4.48, 4.12, 23.49], [-2.99, 5.56, 23.49], [-4.48, 1.23, 23.49], [-4.48, 4.22, 25.56], [-2.99, 5.66, 25.56], [-4.48, 1.34, 25.56], [-2.99, 2.78, 25.56], [0.0, 0.0, 27.63], [-4.48, 1.44, 27.63], [0.0, 2.88, 27.63], [-4.48, 4.32, 27.63], [-0.01, 2.86, 50.69], [-0.01, 5.75, 49.1], [-1.5, 4.31, 47.91], [-4.49, 4.31, 47.91], [-0.02, 2.87, 46.71], [-0.01, 5.75, 45.22], [-0.01, 2.86, 43.24], [-0.01, 5.75, 41.77], [-1.51, 4.31, 40.6], [-4.49, 4.31, 40.6], [-0.01, 2.86, 39.44], [-0.01, 5.75, 37.96], [-0.01, 2.86, 35.99], [-0.01, 5.75, 34.54], [-1.5, 4.31, 33.31], [-4.49, 4.31, 33.31], [-0.01, 2.87, 32.15], [-0.01, 5.74, 30.54], [-3.0, 5.74, 50.69], [-3.0, 2.86, 49.1], [-4.49, 1.42, 47.91], [-1.5, 1.42, 47.91], [-3.0, 5.75, 46.71], [-3.0, 2.86, 45.22], [-3.0, 5.75, 43.24], [-3.0, 2.87, 41.77], [-4.49, 1.42, 40.6], [-1.51, 1.42, 40.6], [-3.0, 5.75, 39.44], [-3.0, 2.86, 37.96], [-3.0, 5.75, 35.99], [-3.0, 2.87, 34.53], [-4.49, 1.42, 33.31], [-1.5, 1.42, 33.31], [-3.0, 5.75, 32.15], [-2.99, 2.86, 30.54]], "relaxed_positions_A": [[0.0, 1.84, 6.91], [-1.49, 3.28, 6.91], [0.0, 4.72, 6.91], [-1.49, 0.4, 6.91], [-1.49, 3.38, 8.98], [0.0, 4.83, 8.98], [-1.49, 0.5, 8.98], [0.0, 1.94, 8.98], [0.0, 4.93, 11.05], [-1.49, 0.61, 11.05], [0.0, 2.05, 11.05], [-1.49, 3.49, 11.05], [-1.49, 0.71, 13.12], [0.0, 2.15, 13.12], [-1.49, 3.59, 13.12], [0.0, 5.03, 13.12], [0.0, 2.26, 15.2], [-1.49, 3.7, 15.2], [0.0, 5.14, 15.2], [-1.49, 0.82, 15.2], [-1.49, 3.8, 17.27], [0.0, 5.24, 17.27], [-1.49, 0.92, 17.27], [0.0, 2.36, 17.27], [0.0, 5.35, 19.34], [-1.49, 1.02, 19.34], [0.0, 2.47, 19.34], [-1.49, 3.91, 19.34], [-1.49, 1.13, 21.41], [0.0, 2.57, 21.41], [-1.49, 4.01, 21.41], [0.0, 5.45, 21.41], [0.0, 2.67, 23.46], [-1.49, 4.11, 23.47], [0.0, 5.55, 23.48], [-1.49, 1.23, 23.47], [-1.49, 4.23, 25.56], [0.0, 5.65, 25.58], [-1.49, 1.35, 25.56], [0.0, 2.76, 25.57], [-2.98, 0.01, 27.53], [-1.49, 1.44, 27.6], [-2.98, 2.89, 27.6], [-1.49, 4.32, 27.6], [-2.99, 1.84, 6.91], [-4.48, 3.28, 6.91], [-2.99, 4.72, 6.91], [-4.48, 0.4, 6.91], [-4.48, 3.38, 8.98], [-2.99, 4.83, 8.98], [-4.48, 0.5, 8.98], [-2.99, 1.94, 8.98], [-2.99, 4.93, 11.05], [-4.48, 0.61, 11.05], [-2.99, 2.05, 11.05], [-4.48, 3.49, 11.05], [-4.48, 0.71, 13.12], [-2.99, 2.15, 13.12], [-4.48, 3.59, 13.12], [-2.99, 5.03, 13.12], [-2.99, 2.26, 15.2], [-4.48, 3.7, 15.2], [-2.99, 5.14, 15.2], [-4.48, 0.82, 15.2], [-4.48, 3.8, 17.27], [-2.99, 5.24, 17.27], [-4.48, 0.92, 17.27], [-2.99, 2.36, 17.27], [-2.99, 5.35, 19.34], [-4.48, 1.02, 19.34], [-2.99, 2.47, 19.34], [-4.48, 3.91, 19.34], [-4.48, 1.13, 21.41], [-2.99, 2.57, 21.41], [-4.48, 4.01, 21.41], [-2.99, 5.45, 21.41], [-2.98, 2.67, 23.48], [-4.48, 4.11, 23.47], [-2.98, 5.56, 23.46], [-4.48, 1.23, 23.47], [-4.47, 4.23, 25.56], [-2.98, 5.64, 25.57], [-4.48, 1.35, 25.56], [-2.98, 2.77, 25.58], [0.0, 0.01, 27.6], [-4.48, 1.44, 27.6], [0.0, 2.9, 27.53], [-4.47, 4.32, 27.6], [-0.01, 2.86, 50.59], [-0.01, 5.75, 49.0], [-1.5, 4.31, 47.81], [-4.49, 4.31, 47.81], [-0.01, 2.87, 46.61], [-0.01, 5.75, 45.12], [-0.01, 2.87, 43.14], [-0.01, 5.75, 41.66], [-1.5, 4.31, 40.5], [-4.49, 4.31, 40.5], [-0.01, 2.87, 39.34], [-0.01, 5.75, 37.86], [-0.01, 2.87, 35.88], [-0.01, 5.75, 34.41], [-1.5, 4.31, 33.24], [-4.49, 4.31, 33.24], [-0.01, 2.87, 32.07], [-0.01, 5.75, 30.5], [-3.0, 5.75, 50.59], [-2.99, 2.87, 49.0], [-4.48, 1.43, 47.81], [-1.5, 1.43, 47.81], [-3.0, 5.75, 46.61], [-3.0, 2.87, 45.12], [-3.0, 5.75, 43.14], [-3.0, 2.87, 41.66], [-4.49, 1.43, 40.5], [-1.51, 1.43, 40.5], [-3.0, 5.75, 39.34], [-3.0, 2.87, 37.86], [-3.0, 5.75, 35.88], [-3.0, 2.87, 34.41], [-4.49, 1.42, 33.24], [-1.5, 1.42, 33.24], [-3.0, 5.75, 32.07], [-2.99, 2.87, 30.5]], "largest_force_eV_per_A": 0.059}, "run_times": ["structure search with the learned potential PET-MAD and D3 (124 atoms): 137 s on 16 vCPUs (AMD EPYC).", "r²SCAN+rVV10 potentials and edges of a bulk crystal in our DFT code, 2 runs (4 to 6 atoms): 5 to 11 s each on 16 vCPUs (AMD EPYC).", "HSE06 band edges of a bulk crystal in our DFT code (4 atoms): 26 s on 16 vCPUs (Intel Xeon).", "HSE06 band edges of a bulk crystal in our DFT code (6 atoms): 23 s on 16 vCPUs (AMD EPYC).", "r²SCAN+rVV10 relaxation of a slab in our DFT code, 4 runs (36 to 124 atoms): 111 to 3,906 s each on 16 vCPUs (AMD EPYC, Intel Xeon).", "r²SCAN+rVV10 single point of a slab in our DFT code, 3 runs (36 to 124 atoms): 37 to 477 s each on 16 vCPUs (AMD EPYC, Intel Xeon)."]}